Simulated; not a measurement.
{"title": "Diffusion of C through Rh, as an interstitial", "series": ["C in elemental metals, between the sites", "Light impurities in Rh, between the sites"], "method": "Plane-wave PAW DFT in VASP 6.6.1, in a neutral periodic cell of the ideal crystal, of fixed size, with no spin–orbit coupling. The supercells have no spin, though PBEsol tested the guest's main structures for a moment. The learned potentials PET-OMat-S 1.0 and PET-MAD-S 1.6 proposed structures and shaped the optimiser's steps, and give none of the values. r²SCAN relaxed them with quicker settings: a coarse 2×2×2 k-mesh, a smearing of 0.2 eV, a cutoff of 400 eV, and softer PAW datasets, some with fewer semicore shells. Those also gave the guest's force constants, by central differences with the host held still. Its final energies are single points at 500 eV, with the recommended or harder datasets, on a 5×5×5 mesh in the coarse mesh's density (Harris's energy), extrapolated from a smearing of 0.1 eV to none. For those each structure was given any symmetry that it had within 0.1 Å, and stretched to those datasets' lattice, which was relaxed at 800 eV. r²SCAN+rVV10, PBEsol and RPBE gave single points at those structures on the coarse mesh, stretched to each one's own lattice (for r²SCAN+rVV10 only to first order, by the pressure), and take r²SCAN's correction for the mesh and its force constants. Each relaxed its own gases and elements.", "search": "Between them the potentials found 6 forms and tried 50 paths. r²SCAN's runs on those that could matter numbered 4 for single points, 1 for relaxations and 1 for searches for saddles. Each new saddle that converged was followed down to its ends. Twenty random cases were searched again, harder and from another seed but with the same potentials. They gave no path that was over 0.02 eV (1%) lower. The guest may push out a host atom that stays near, but the crystal has no other defect. In a real film, grain boundaries are often much faster than the lattice.", "definitions": "A migration barrier is the highest saddle of the lowest path found on which the guest can travel without end in those directions, over its lowest form. Directions are on the conventional cell's three axes. The diffusivity is a lone interstitial's, from harmonic transition-state theory for each hop found, summed over the crystal's network of them. It counts only the guest's own vibrations, and leaves out the host's, tunnelling, recrossing, expansion, melting and changes of phase. The theory fails where a barrier is under a few kT, and an error of 0.1 eV is 0.75 decades at 400 °C. The activation energy and D₀ are those of the tangent to ln D against 1/kT. The permeability is the interstitials' steady flux times a film's thickness, with 1 bar of each named gas on one side and no guest on the other. It assumes a dilute solution, surfaces in equilibrium with the gases, and that no compound of the guest forms, so under a reactive gas it's only a coefficient, to be scaled down to the guest's real activity. A relaxation volume is the defect's swelling of the crystal at a fixed shape: the rise in the cell's pressure times its volume, over the bulk modulus for an even scaling of the perfect crystal. A free crystal's can differ much where the crystal is anisotropic or its atoms shift under pressure, and a small one even in sign. The strain energy is roughly what the even swelling would release, and hasn't been taken off.", "known_errors": "The main method was set against measurements of B, C, N or O in metals, few of which are the metals of chips: 17 activation energies were off by 11% on average (0.16 eV, at worst 0.59, and 8 too high), and their changes between hosts by 43%, with the right sign in 26 of the 27 large ones; 14 diffusivities were off by 1.3 decades on average (at worst 2.8, and 2 too high). That missed our marks for the diffusivities. Any other quantity here is unchecked. In tests, a still finer mesh moved barriers by up to 0.04 eV (3%) in eight cases, harder datasets at 600 eV by up to 0.01 eV (1%) in six, and a self-consistent density by as much in five. The fine mesh's own correction can be 0.2 eV (about 10%), so the path that the coarse one chose may not be quite the lowest. The cell's size wasn't tested. Relaxation volumes come from the coarse mesh, and were up to 12% off for five interstitials, and probably about 20% for copper's vacancy, though one doubtful test gave 50%. A hop that seemed to lie well under the highest had only one single point, which can miss its top.", "host": {"name": "Rh", "structure": "face-centred cubic", "space_group": "Fm-3m (225)", "r²SCAN lattice constants, Å": [3.806, 3.806, 3.806], "r²SCAN bulk modulus, under a uniform stretch with no relaxation, GPa": 282, "supercell": "108 sites, about 11 Å or more from their images"}, "traps": "In r²SCAN, a vacancy binds this guest by 0.51 eV. Such traps lower the effective diffusivity, but not the steady permeation by interstitials.", "values": {"migration barrier in all three dimensions, eV": {"static": {"r²SCAN": 1.63, "r²SCAN+rVV10": 1.68, "PBEsol": 1.85, "RPBE": 1.58}, "with zero-point energies": {"r²SCAN": 1.62, "r²SCAN+rVV10": 1.67, "PBEsol": 1.84, "RPBE": 1.57}}, "agreement": "r²SCAN, r²SCAN+rVV10, PBEsol and RPBE put the lowest static barrier from 1.58 to 1.85 eV, a spread of 17% of r²SCAN's value.", "diffusivity": {"log₁₀ D, with D in m²/s": {"100 °C": {"r²SCAN": -28.2, "r²SCAN+rVV10": -28.9, "PBEsol": -31.3, "RPBE": -27.5}, "400 °C": {"r²SCAN": -18.4, "r²SCAN+rVV10": -18.8, "PBEsol": -20.1, "RPBE": -18.0}, "800 °C": {"r²SCAN": -13.8, "r²SCAN+rVV10": -14.1, "PBEsol": -14.9, "RPBE": -13.6}}, "activation energy at 400 °C, eV": {"r²SCAN": 1.63, "r²SCAN+rVV10": 1.69, "PBEsol": 1.86, "RPBE": 1.58}, "log₁₀ D₀ at 400 °C, with D₀ in m²/s": {"r²SCAN": -6.2, "r²SCAN+rVV10": -6.2, "PBEsol": -6.2, "RPBE": -6.2}}, "log₁₀ of the permeability, in atoms m⁻¹ s⁻¹": {"under CH₄ and H₂": {"100 °C": {"r²SCAN": -20.1, "r²SCAN+rVV10": -19.8, "PBEsol": -22.4, "RPBE": -18.2}, "400 °C": {"r²SCAN": 1.3, "r²SCAN+rVV10": 1.5, "PBEsol": 0.0, "RPBE": 2.3}, "800 °C": {"r²SCAN": 11.5, "r²SCAN+rVV10": 11.6, "PBEsol": 10.7, "RPBE": 12.1}}}}, "the lowest form, in r²SCAN": {"form": "The guest lies 1.9 Å from the nearest site, which is one of Rh.", "guest's nearest atoms' distances, Å": {"Rh": [2.01, 2.01, 2.01, 2.01, 2.01, 2.01]}, "guest's Bader charge, e": -0.56, "guest's Bader volume, Å³": 6.4, "quanta of the guest's vibrations, meV": [70, 70, 70], "relaxation volume, Å³": 8.4, "strain energy of the fixed cell, eV": 0.04, "atoms around the guest (x y z from it, Å)": "Rh 0.00 0.00 -2.01; Rh 0.00 0.00 2.01; Rh -2.01 0.00 0.00; Rh 2.01 0.00 0.00; Rh 0.00 -2.01 0.00; Rh 0.00 2.01 0.00; Rh -1.93 -1.93 -1.93; Rh -1.93 1.93 -1.93; Rh 1.93 -1.93 -1.93; Rh 1.93 1.93 -1.93; Rh -1.93 -1.93 1.93; Rh -1.93 1.93 1.93; Rh 1.93 -1.93 1.93; Rh 1.93 1.93 1.93"}, "the highest saddle for travel in all three dimensions, in r²SCAN": {"on a hop in which": "the guest moves 1.64 Å", "form": "The guest lies 1.56 Å from the nearest site, which is one of Rh.", "guest's nearest atoms' distances, Å": {"Rh": [1.83, 1.83, 1.83, 2.24]}, "guest's Bader charge, e": -0.42, "guest's Bader volume, Å³": 6.9, "quanta of the guest's vibrations across the path, meV": [97, 97], "relaxation volume, Å³": 11.2, "strain energy of the fixed cell, eV": 0.07, "atoms around the guest (x y z from it, Å)": "Rh 0.70 -1.54 0.70; Rh -1.54 0.70 0.70; Rh 0.70 0.70 -1.54; Rh -1.30 -1.30 -1.30; Rh 0.58 0.58 2.50; Rh 2.50 0.58 0.58; Rh 0.58 2.50 0.58; Rh -1.34 -1.34 2.51; Rh 2.51 -1.34 -1.34; Rh -1.34 2.51 -1.34"}, "path": {"about": "These hops can be repeated without end, with any steps between forms that differ by under 0.35 Å, which are taken to have no barrier and aren't listed. Energies here are r²SCAN's with the quicker settings, which can be 0.1 eV or more off, over form A, which is the lowest. A form with no energy wasn't fully relaxed in DFT, and its shape may be a learned potential's.", "forms": {"A": {"energy, eV": 0.0, "form": "The guest lies 1.9 Å from the nearest site, which is one of Rh.", "guest's nearest atoms' distances, Å": {"Rh": [2.01, 2.01, 2.01, 2.01, 2.01, 2.01]}}, "B": {"energy, eV": null, "form": "The guest lies 1.64 Å from the nearest site, which is one of Rh.", "guest's nearest atoms' distances, Å": {"Rh": [1.86, 1.86, 1.86, 1.87]}}}, "hops": [{"from": "A", "to": "B", "in which": "the guest moves 1.64 Å", "top, eV": 1.65}, {"from": "B", "to": "A", "in which": "the guest moves 1.64 Å", "top, eV": 1.65}]}, "run_times": ["a perfect crystal, relaxed in r²SCAN in VASP, 4 runs (1 to 2 atoms): 52 to 137 s each on 32 vCPUs (AMD EPYC, Intel Xeon).", "a perfect crystal, relaxed in PBEsol in VASP, 3 runs (1 to 2 atoms): 45 to 50 s each on 32 vCPUs (AMD EPYC).", "a perfect crystal, relaxed in RPBE in VASP, 3 runs (1 to 2 atoms): 35 to 49 s each on 32 vCPUs (AMD EPYC, Intel Xeon).", "a perfect crystal, relaxed in r²SCAN+rVV10 in VASP, 3 runs (1 to 2 atoms): 68 to 98 s each on 32 vCPUs (AMD EPYC).", "a reference gas, relaxed in r²SCAN in VASP, with its vibrations, 2 runs (2 to 5 atoms): 197 to 443 s each on 16 vCPUs (AMD EPYC).", "a reference gas, relaxed in PBEsol in VASP, with its vibrations, 2 runs (2 to 5 atoms): 195 to 223 s each on 16 vCPUs (AMD EPYC).", "a reference gas, relaxed in RPBE in VASP, with its vibrations, 2 runs (2 to 5 atoms): 90 to 269 s each on 16 vCPUs (AMD EPYC, Intel Xeon).", "a reference gas, relaxed in r²SCAN+rVV10 in VASP, with its vibrations, 2 runs (2 to 5 atoms): 550 to 2,214 s each on 16 vCPUs (AMD EPYC).", "single points in r²SCAN and r²SCAN+rVV10 in VASP, with Bader charges by critic2, and r²SCAN's levels on the fine mesh, 3 runs (108 to 109 atoms): 3,188 to 5,387 s each on 32 vCPUs (AMD EPYC, Intel Xeon).", "a PBEsol single point in VASP, on the coarse mesh, 3 runs (108 to 109 atoms): 1,050 to 1,644 s each on 16 vCPUs (AMD EPYC).", "a RPBE single point in VASP, on the coarse mesh, 3 runs (108 to 109 atoms): 1,287 to 1,622 s each on 16 vCPUs (AMD EPYC).", "a search for forms and paths with the learned potential PET-OMat-S 1.0, which only proposes structures (109 atoms): 294 s on 8 vCPUs (AMD EPYC).", "a search for forms and paths with the learned potential PET-MAD-S 1.6, which only proposes structures (109 atoms): 834 s on 8 vCPUs (AMD EPYC).", "the choice of the next runs, with any further paths from the learned potential PET-OMat-S 1.0, 3 runs: 2 s each on 4 vCPUs (AMD EPYC, Intel Xeon).", "a r²SCAN single point in VASP, to screen a proposed structure, 4 runs (109 atoms): 853 to 1,862 s each on 16 vCPUs (AMD EPYC, Intel Xeon).", "a r²SCAN relaxation in VASP, with the guest's force constants (109 atoms): 2,512 s on 32 vCPUs (AMD EPYC).", "a r²SCAN search for a saddle in VASP, with the guest's force constants and a descent to its ends (109 atoms): 5,543 s on 32 vCPUs (AMD EPYC).", "PBEsol single points in VASP, with and without spin, 2 runs (109 atoms): 1,514 to 2,132 s each on 16 vCPUs (AMD EPYC, Intel Xeon)."]}